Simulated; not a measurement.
{"subject": "a clean grain boundary", "material": "RuAl (CsCl type)", "boundary": "Σ21 (541)[-111] symmetric tilt boundary", "method": "Plane-wave PAW DFT in our DFT code, at 0 K, without vibrations or spin–orbit coupling. The cell is a periodic bicrystal of 104 atoms, with two equivalent boundaries about 12 Å apart. r²SCAN relaxed its atoms (to 0.01 eV/Å, from a shaken start in place of the program's test for saddles) and its third vector, with the other two held at r²SCAN's bulk lattice. The boundary's energy is the bicrystal's excess over the perfect crystal, on the same k-points in the plane. The work of separation is the energy to part one boundary into two faces in the same repeat, so it has no plastic work and no larger reconstruction. The faces are as the cut leaves them, and may keep part of the boundary. r²SCAN relaxed the faces on a coarser mesh, and their energy is on the bicrystal's. The values in PBEsol and RPBE are single points on r²SCAN's structures, scaled evenly to each method's own bulk volume. The bicrystal's mesh has 56 k-points, a Gaussian smearing of 0.15 eV is extrapolated to none, and the smooth cutoff's middle is 450 eV in r²SCAN, 450 eV in PBEsol and 450 eV in RPBE. The search for lower electronic states was on for these energies.", "search": "Potentials only proposed the structures. 330 trials, many with annealing, varied the grains' slide and the boundary's number of atoms, in repeats of up to 2 coincidence cells, at the crystal's own composition. Most ran on the learned potential NEP89, and the learned potential PET-MAD ranked the best. The first two searches, which were independent, ended on the same energy. r²SCAN relaxed 6 candidates, and this is the lowest that ended soundly, or the simplest within 0.003 J/m² plus 0.7% of it. The cut is the weakest that the potential found among 103 flat and wavy ones.", "lab_check": "Our energies of conducting compounds' boundaries have no lab check, as we found no usable measurement.", "our_tests": "These are of samples from all our crystals. Of 62 boundaries searched again, about three times as long and from other seeds, 4 fell by 3 to 5% in energy and no other by over 1%. In 30, grains 1.7 times as thick changed the energy by 1.3% on average (at most 6.5%), and the excess volume by 0.03 Å (10% of its mean). Relaxing 13 again, with no symmetry and the program's own tolerances and test for saddles, left 12 within 0.5%, while one grain of the other transformed. On six, VASP's r²SCAN was within 3% of our DFT code's in the work of separation, and in the energy within 4%, or 0.003 J/m² for a twin of 0.02.", "doubts": ["Its work of separation is an upper bound, as a larger repeat or a further search may find a weaker cut."], "geometry": {"relation": "The upper grain is the lower one turned by 180° about the boundary's normal.", "disorientation_deg": 21.8, "lower_grain's_directions": {"x": "[-111]", "y": "[1-23]"}, "r²SCAN_lattice_constants_A": [2.983, 2.983, 2.983], "in_series": ["symmetric tilt about [-111], at 21.8° (the tilt angle, which is 0° on (110))"]}, "boundary_energy_J_m2": {"r²SCAN": 1.627, "PBEsol": 1.617, "RPBE": 1.439}, "work_of_separation_J_m2": {"r²SCAN": 3.61, "PBEsol": 3.83, "RPBE": 3.02}, "agreement": "The methods agree on the sign of the boundary's energy, and span 12% of r²SCAN's value. The methods agree on the sign of the work of separation, and span 22% of r²SCAN's value.", "r²SCAN_form": {"about": "A bond joins unlike atoms within 3.23 Å, so any between like atoms go uncounted. An atom is disturbed if its nearest shells, of twelve or more atoms, lie, as a root mean square, over a tenth of the shortest bond from their places in either grain. A hole's radius is the distance from its middle to the nearest nucleus. Counts are for one boundary.", "excess_volume_A3_per_A2": 0.28, "repeat_in_coincidence_cells": 1, "repeat's_area_A2": 57.7, "the_boundary's_plane_is": "no mirror or glide plane", "disturbed_atoms_per_nm2": 31.2, "net_bonds_missing_per_nm2": 10.4, "bonds_cut_in_separation_per_nm2": 24.3, "shortest_distances_A": {"bicrystal": {"Al–Al": 2.53, "Al–Ru": 2.38, "Ru–Ru": 2.35}, "bulk": {"Al–Al": 2.98, "Al–Ru": 2.58, "Ru–Ru": 2.98}}, "roomiest_hole's_radius_A": {"bicrystal": 2.08, "bulk": 1.67}}, "r²SCAN_sites": {"about": "The 12 most disturbed of the boundary's unlike sites, and then the bulk's.", "columns": ["element", "height_over_the_boundary_A", "in_each_repeat", "bonds", "shortest_bond_A", "mean_bond_A", "voronoi_volume_A3"], "rows": [["Al", -1.02, 1, 7, 2.44, 2.62, 14.1], ["Ru", -0.99, 1, 7, 2.57, 2.73, 14.3], ["Al", 1.39, 1, 7, 2.42, 2.62, 13.8], ["Ru", 0.17, 1, 7, 2.43, 2.54, 12.8], ["Al", 0.12, 1, 7, 2.38, 2.5, 12.6], ["Ru", 1.22, 1, 7, 2.54, 2.65, 14.0], ["Ru", 0.26, 1, 8, 2.58, 2.72, 15.8], ["Al", 0.37, 1, 8, 2.58, 2.73, 15.8], ["Ru", -1.42, 1, 7, 2.44, 2.61, 14.1], ["Al", -1.53, 1, 7, 2.44, 2.56, 14.0], ["Ru", 1.66, 1, 7, 2.53, 2.59, 14.3], ["Al", 1.79, 1, 7, 2.49, 2.57, 14.3], ["Ru", "bulk", null, 8, 2.58, 2.58, 13.3], ["Al", "bulk", null, 8, 2.58, 2.58, 13.3]]}, "r²SCAN_other_forms": [{"repeat_in_coincidence_cells": 2, "boundary_energy_J_m2": 1.731, "excess_volume_A3_per_A2": 0.26}, {"repeat_in_coincidence_cells": 1, "boundary_energy_J_m2": 1.761, "excess_volume_A3_per_A2": 0.28}], "r²SCAN_structure": {"about": "The relaxed bicrystal, in Cartesian Å. One boundary lies at z = 12.25, and the other at about 0.", "cell": [[5.167, 0.0, 0.0], [0.0, 11.161, 0.0], [0.0, 0.0, 24.501]], "atoms": ["Al 1.76 5.52 0.12", "Ru 0.78 7.88 0.16", "Ru 4.36 5.52 0.17", "Al 3.34 7.95 0.18", "Ru 2.42 10.42 0.26", "Al 5.02 10.28 0.37", "Ru 4.03 1.52 1.22", "Al 1.47 1.54 1.39", "Ru 0.59 3.90 1.66", "Al 3.18 3.89 1.79", "Ru 2.51 6.37 2.21", "Al 5.11 6.44 2.30", "Al 1.60 8.79 2.44", "Ru 4.17 8.79 2.45", "Ru 0.60 11.09 2.97", "Al 3.19 11.08 3.00", "Al 4.98 2.34 3.56", "Ru 2.40 2.33 3.57", "Al 1.54 4.74 3.99", "Ru 4.14 4.74 4.01", "Al 3.33 7.18 4.43", "Ru 0.74 7.18 4.46", "Ru 2.39 9.55 4.85", "Al 4.97 9.55 4.86", "Al 1.54 0.75 5.36", "Ru 4.13 0.76 5.36", "Ru 0.69 3.13 5.84", "Al 3.28 3.14 5.85", "Al 5.00 5.54 6.28", "Ru 2.42 5.54 6.28", "Ru 4.11 7.95 6.69", "Al 1.55 7.96 6.72", "Ru 0.70 10.36 7.18", "Al 3.29 10.36 7.21", "Ru 2.46 1.56 7.73", "Al 5.03 1.55 7.74", "Al 1.53 3.89 8.13", "Ru 4.13 3.91 8.14", "Ru 0.71 6.34 8.53", "Al 3.30 6.36 8.55", "Al 4.96 8.74 8.84", "Ru 2.38 8.78 9.01", "Al 1.59 0.01 9.52", "Ru 4.21 11.13 9.66", "Al 3.34 2.29 10.18", "Ru 0.76 2.29 10.19", "Al 5.03 4.72 10.31", "Ru 2.47 4.70 10.34", "Al 1.69 7.16 10.72", "Ru 4.27 7.32 10.83", "Al 2.92 9.63 11.23", "Ru 0.35 9.46 11.26", "Al 3.40 5.64 12.37", "Ru 4.39 3.28 12.41", "Ru 0.81 5.64 12.42", "Al 1.83 3.21 12.43", "Ru 2.74 0.75 12.51", "Al 0.15 0.88 12.62", "Ru 1.13 9.65 13.47", "Al 3.70 9.62 13.65", "Ru 4.58 7.26 13.91", "Al 1.99 7.28 14.04", "Ru 2.66 4.79 14.46", "Al 0.06 4.73 14.55", "Al 3.57 2.37 14.69", "Ru 0.99 2.37 14.71", "Ru 4.56 0.07 15.22", "Al 1.98 0.08 15.25", "Al 0.19 8.82 15.81", "Ru 2.77 8.83 15.82", "Al 3.63 6.42 16.24", "Ru 1.03 6.42 16.26", "Al 1.84 3.98 16.68", "Ru 4.42 3.98 16.71", "Ru 2.78 1.62 17.10", "Al 0.20 1.62 17.11", "Al 3.63 10.42 17.61", "Ru 1.04 10.40 17.61", "Ru 4.48 8.03 18.09", "Al 1.89 8.02 18.10", "Al 0.17 5.62 18.53", "Ru 2.75 5.62 18.53", "Ru 1.05 3.21 18.94", "Al 3.62 3.20 18.97", "Ru 4.47 0.80 19.43", "Al 1.88 0.80 19.46", "Ru 2.71 9.60 19.98", "Al 0.13 9.61 19.99", "Al 3.63 7.27 20.38", "Ru 1.03 7.25 20.39", "Ru 4.46 4.83 20.78", "Al 1.86 4.80 20.80", "Al 0.20 2.42 21.09", "Ru 2.79 2.38 21.26", "Al 3.57 11.15 21.77", "Ru 0.96 0.03 21.92", "Al 1.83 8.87 22.43", "Ru 4.41 8.87 22.44", "Al 0.13 6.44 22.56", "Ru 2.70 6.46 22.59", "Al 3.48 4.00 22.98", "Ru 0.89 3.84 23.08", "Al 2.25 1.54 23.49", "Ru 4.82 1.70 23.51"]}, "notes_on_the_results": {"doubts": ["In r²SCAN the cleaved cell is spin-polarised."]}, "run_times": ["search for the boundary's low forms, on the learned potential NEP89 (in LAMMPS) and the learned potential PET-MAD, 2 runs: 474 to 530 s each on 16 vCPUs (AMD EPYC).", "r²SCAN relaxation of the bulk, in our DFT code (2 atoms): 21 s on 16 vCPUs (AMD EPYC).", "r²SCAN relaxation of one form of the boundary, with single points of it and of the perfect crystal, in our DFT code, 4 runs (104 atoms): 282 to 440 s each on 16 vCPUs (AMD EPYC).", "r²SCAN relaxation of one form of the boundary, with single points of it and of the perfect crystal, in our DFT code, 2 runs (212 to 216 atoms): 527 to 614 s each on 32 vCPUs (AMD EPYC).", "r²SCAN single points of the bicrystal and the perfect crystal, in our DFT code, 3 runs (104 to 216 atoms): 565 to 2,459 s each on 32 vCPUs (AMD EPYC).", "search for the weakest cut, on the learned potential PET-MAD (104 atoms): 67 s on 16 vCPUs (Intel Xeon).", "r²SCAN relaxation and single point of the cleaved cell, in our DFT code (104 atoms): 3,455 s on 32 vCPUs (AMD EPYC).", "PBEsol relaxation of the bulk, in our DFT code (2 atoms): 11 s on 16 vCPUs (AMD EPYC).", "PBEsol single points of the bicrystal and the perfect crystal, in our DFT code (104 atoms): 429 s on 16 vCPUs (AMD EPYC).", "PBEsol single point of the cleaved cell, in our DFT code (104 atoms): 280 s on 32 vCPUs (AMD EPYC).", "RPBE relaxation of the bulk, in our DFT code (2 atoms): 16 s on 16 vCPUs (AMD EPYC).", "RPBE single points of the bicrystal and the perfect crystal, in our DFT code (104 atoms): 748 s on 16 vCPUs (AMD EPYC).", "RPBE single point of the cleaved cell, in our DFT code (104 atoms): 327 s on 32 vCPUs (AMD EPYC)."]}